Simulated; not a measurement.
{"series": "The wires of Mo (bcc) along [100]", "what_changes": "the diameter, and with it the cross-section's shape and any surplus element", "about": "These values are gathered from the members' own records, and the series may have further members that aren't given here. A pair of members is compared in the methods that have both. The methods disagree on it if two put it in opposite orders, each by more than any stated margin, and it's otherwise too close to tell if one is within that margin. Signs are counted likewise. A percentage is null where the mean size is within the margin. Agreement between methods doesn't show that they're right.", "quantities": [{"quantity": "the ballistic conductance per area along [100], in 1/(fΩ m²)", "methods_and_checks": [{"for": ["0.44 nm, of Mo3", "0.62 nm, of Mo6", "0.75 nm, of Mo9", "1.01 nm, of Mo16", "1.26 nm, of Mo25"], "about": "Plane-wave DFT in VASP, for perfect, free-standing cuts through the crystal, relaxed in r²SCAN in their shortest repeat, and scaled to each other method's lattice. PBEsol+SOC has spin–orbit coupling. Sizes are nominal. The ballistic conductance counts the open channels at 300 K, and isn't a resistivity. It hasn't been checked against measurements."}, {"for": ["1.69 nm, of Mo45", "1.95 nm, of Mo60"], "about": "Plane-wave DFT in VASP, for perfect, free-standing cuts through the crystal, relaxed in r²SCAN in their shortest repeat, and scaled to each other method's lattice. Sizes are nominal. The ballistic conductance counts the open channels at 300 K, and isn't a resistivity. It hasn't been checked against measurements."}], "members": [{"member": "0.44 nm, of Mo3", "note": "An atom moved by 0.7 Å from the ideal cut, so this has partly rebuilt itself, and may no longer have the named faces or the crystal's packing. It has moments in r²SCAN, unlike the bulk in these runs. r²SCAN tends to overestimate a metal's moments, so they may be too large or spurious. PBEsol's state has some spin, which PBEsol+SOC leaves out, so their difference needn't have the size, or even the sign, of spin–orbit coupling's own effect. In r²SCAN and RPBE the conductance changes by over half within 0.1 eV of the chemical potential, so a small error in the levels would move it much.", "r²SCAN": 0.55, "PBEsol": 0.878, "RPBE": 0.616, "PBEsol+SOC": 1.24}, {"member": "0.62 nm, of Mo6", "note": "In r²SCAN, PBEsol, RPBE and PBEsol+SOC the conductance changes by over half within 0.1 eV of the chemical potential, so a small error in the levels would move it much.", "r²SCAN": 0.903, "PBEsol": 1.02, "RPBE": 0.886, "PBEsol+SOC": 0.95}, {"member": "0.75 nm, of Mo9", "note": "It has moments in r²SCAN, unlike the bulk in these runs. r²SCAN tends to overestimate a metal's moments, so they may be too large or spurious. The methods differ by over half on the largest moment, which is part of their spread. In r²SCAN two starts ended in different states of the spins, and this is the lowest that we found.", "r²SCAN": 1.89, "PBEsol": 2.61, "RPBE": 2.39, "PBEsol+SOC": 2.58}, {"member": "1.01 nm, of Mo16", "r²SCAN": 1.39, "PBEsol": 1.45, "RPBE": 1.39, "PBEsol+SOC": 1.34}, {"member": "1.26 nm, of Mo25", "r²SCAN": 1.36, "PBEsol": 1.54, "RPBE": 1.41, "PBEsol+SOC": 1.5}, {"member": "1.69 nm, of Mo45", "r²SCAN": 1.07, "PBEsol": 1.17, "RPBE": 1.09}, {"member": "1.95 nm, of Mo60", "r²SCAN": 0.78, "PBEsol": 0.847, "RPBE": 0.783}], "agreement": {"margin": 0.04, "all methods": {"on_each_member's_sign": {"agree": 7, "disagree": 0}, "on_each_pair's_order": {"agree": 18, "disagree": 1, "too_close_to_tell": 2}}, "PBEsol against r²SCAN": {"on_each_member's_sign": {"agree": 7, "disagree": 0}, "on_each_pair's_order": {"agree": 19, "disagree": 0, "too_close_to_tell": 2}, "mean_difference": 0.225, "mean_absolute_difference_as_percent_of_the_mean_size": 19.8, "mean_absolute_difference_in_changes_between_members_as_percent_of_their_mean_size": 45.3}, "RPBE against r²SCAN": {"on_each_member's_sign": {"agree": 7, "disagree": 0}, "on_each_pair's_order": {"agree": 20, "disagree": 0, "too_close_to_tell": 1}, "mean_difference": 0.0889, "mean_absolute_difference_as_percent_of_the_mean_size": 8.3, "mean_absolute_difference_in_changes_between_members_as_percent_of_their_mean_size": 30.4}, "PBEsol+SOC against r²SCAN": {"on_each_member's_sign": {"agree": 5, "disagree": 0}, "on_each_pair's_order": {"agree": 8, "disagree": 1, "too_close_to_tell": 1}, "mean_difference": 0.303, "mean_absolute_difference_as_percent_of_the_mean_size": 26.5, "mean_absolute_difference_in_changes_between_members_as_percent_of_their_mean_size": 67.0}}}, {"quantity": "the excess energy over the bulk and any surplus element, for the nominal surface, in J/m²", "methods_and_checks": [{"for": ["0.44 nm, of Mo3", "0.62 nm, of Mo6", "0.75 nm, of Mo9", "1.01 nm, of Mo16", "1.26 nm, of Mo25"], "about": "Plane-wave DFT in VASP, for perfect, free-standing cuts through the crystal, relaxed in r²SCAN in their shortest repeat, and scaled to each other method's lattice. PBEsol+SOC has spin–orbit coupling. Sizes are nominal. The ballistic conductance counts the open channels at 300 K, and isn't a resistivity. It hasn't been checked against measurements."}, {"for": ["1.69 nm, of Mo45", "1.95 nm, of Mo60"], "about": "Plane-wave DFT in VASP, for perfect, free-standing cuts through the crystal, relaxed in r²SCAN in their shortest repeat, and scaled to each other method's lattice. Sizes are nominal. The ballistic conductance counts the open channels at 300 K, and isn't a resistivity. It hasn't been checked against measurements."}], "members": [{"member": "0.44 nm, of Mo3", "note": "An atom moved by 0.7 Å from the ideal cut, so this has partly rebuilt itself, and may no longer have the named faces or the crystal's packing. It has moments in r²SCAN, unlike the bulk in these runs. r²SCAN tends to overestimate a metal's moments, so they may be too large or spurious. PBEsol's state has some spin, which PBEsol+SOC leaves out, so their difference needn't have the size, or even the sign, of spin–orbit coupling's own effect. In r²SCAN and RPBE the conductance changes by over half within 0.1 eV of the chemical potential, so a small error in the levels would move it much.", "r²SCAN": 3.21, "PBEsol": 3.38, "RPBE": 2.74}, {"member": "0.62 nm, of Mo6", "note": "In r²SCAN, PBEsol, RPBE and PBEsol+SOC the conductance changes by over half within 0.1 eV of the chemical potential, so a small error in the levels would move it much.", "r²SCAN": 3.1, "PBEsol": 3.25, "RPBE": 2.66}, {"member": "0.75 nm, of Mo9", "note": "It has moments in r²SCAN, unlike the bulk in these runs. r²SCAN tends to overestimate a metal's moments, so they may be too large or spurious. The methods differ by over half on the largest moment, which is part of their spread. In r²SCAN two starts ended in different states of the spins, and this is the lowest that we found.", "r²SCAN": 3.17, "PBEsol": 3.29, "RPBE": 2.75}, {"member": "1.01 nm, of Mo16", "r²SCAN": 3.22, "PBEsol": 3.32, "RPBE": 2.78}, {"member": "1.26 nm, of Mo25", "r²SCAN": 3.25, "PBEsol": 3.37, "RPBE": 2.82}, {"member": "1.69 nm, of Mo45", "r²SCAN": 3.29, "PBEsol": 3.4, "RPBE": 2.85}, {"member": "1.95 nm, of Mo60", "r²SCAN": 3.27, "PBEsol": 3.39, "RPBE": 2.84}], "agreement": {"margin": 0.03, "all methods": {"on_each_member's_sign": {"agree": 7, "disagree": 0}, "on_each_pair's_order": {"agree": 11, "disagree": 1, "too_close_to_tell": 9}}, "PBEsol against r²SCAN": {"on_each_member's_sign": {"agree": 7, "disagree": 0}, "on_each_pair's_order": {"agree": 12, "disagree": 0, "too_close_to_tell": 9}, "mean_difference": 0.127, "mean_absolute_difference_as_percent_of_the_mean_size": 4.0, "mean_absolute_difference_in_changes_between_members_as_percent_of_their_mean_size": 35.8}, "RPBE against r²SCAN": {"on_each_member's_sign": {"agree": 7, "disagree": 0}, "on_each_pair's_order": {"agree": 14, "disagree": 0, "too_close_to_tell": 7}, "mean_difference": -0.439, "mean_absolute_difference_as_percent_of_the_mean_size": 13.6, "mean_absolute_difference_in_changes_between_members_as_percent_of_their_mean_size": 22.2}}}]}